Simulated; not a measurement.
{"material": "Pbca HfO₂(010) on Pca2₁ ZrO₂(100)", "family": "junctions of semiconductors and insulators", "design": {"substrate": "ZrO2 Pca2_1", "film": "HfO2 Pbca", "fit": 1}, "method": "One abrupt interface between two stoichiometric slabs in vacuum, at 0 K, with the film strained to the substrate. Each crystal was relaxed beforehand in r²SCAN+rVV10 in VASP. The learned potential PET-MAD ranked its faces and endings, and with D3 chose the arrangement, and but for a ferromagnet set the film's thinning and inner displacements and each slab's far face, which DFT holds as they are. r²SCAN+rVV10 in our DFT code (PAW, 480 eV, dipole correction) relaxed up to 6 Å on each side of the interface, and the same atoms of each slab alone, for up to three pairs of endings. The values are those of the pair with the highest work of separation less what its two cuts cost in the potential. Band edges are those of the unstrained bulk crystals in HSE06, plus any spin–orbit shift from r²SCAN in VASP, lined up by the atoms' potentials in each slab's middle, and followed to the interface along any field there.", "check_against_measurements": {"summary": "The valence offsets were compared with published measurements on 103 pairs, whatever face was measured, and the conduction offsets on 40, many of them derived from measured gaps. They were 0.91 and 0.93 eV off (root mean square). Half of the valence offsets were within 0.38 eV, but 19 missed by over 1 eV, and the worst by 3.9 eV. Sorted afterwards, those with a face that is said to be made neutral by a partly filled plane, or with a warning of a field, did no better than predicting no change, and those with a gap of over 6 eV were about 1.2 eV off. The work and the dipole are unchecked. About a fifth of the library was added after this comparison: most of its magnets, ordered alloys and semimetals, every crystal of over 24 atoms, and those with Pr, Nd or a noble gas.", "properties": {"valence offset": {"bar": "missed, with a mean error in a change of 0.92 eV, against a bar of 0.35 and 1.76 for predicting no change", "least_change_taken_as_resolved": "0.95 eV"}, "conduction offset": {"bar": "missed, with a mean error in a change of 0.70 eV, against a bar of 0.35 and 1.42 for predicting no change", "least_change_taken_as_resolved": "0.95 eV"}}}, "known_limit": "An outer plane is only partly filled on ZrO₂(100) (which keeps O of a plane of O₂). Such a face's bare levels may be far from a real surface's, and so may the line-up where the crystals hardly bond. The comparison with measurements didn't count these among its partly filled polar planes.", "warnings": ["Nothing tests whether the two crystals would react, or whether this interface could be grown. Other faces, endings or oxygen contents can give very different values."], "substrate": {"formula": "ZrO2", "space_group": "Pca2_1", "lattice_lengths_A": [5.272, 5.064, 5.085], "face": "(100)", "cells_in_the_ending": 1, "outer_planes_before_relaxing": "O, O at 0.5 Å, Zr at 1.1 Å, Zr at 1.4 Å", "hse06_gap_eV": 5.5, "spin_orbit_coupling_included": true, "bare_ionisation_energy_eV": 8.54, "bare_electron_affinity_eV": 3.04}, "film": {"formula": "HfO2", "space_group": "Pbca", "lattice_lengths_A": [5.037, 9.968, 5.214], "face": "(010)", "cells_in_the_ending": 1, "outer_planes_before_relaxing": "O₂, Hf₂ at 0.9 Å, O₂ at 1.8 Å, O₂ at 2.3 Å", "hse06_gap_eV": 6.01, "spin_orbit_coupling_included": true, "bare_ionisation_energy_eV": 8.69, "bare_electron_affinity_eV": 2.68}, "fit": "1 cell of HfO₂(010) on 1 of ZrO₂(100), with [100] along [010], in 25.8 Å² and 90 atoms; the film is strained by +0.5% and −2.5% in the plane and +1.0% along its normal", "values": {"valence_offset_eV": -0.29, "conduction_offset_eV": 0.22, "work_of_separation_J_per_m2": 3.61, "shortest_distance_across_A": 2.03, "interface_dipole_eV": -0.14, "alignment": "straddling (type I), with the lower conduction edge in ZrO₂ and the higher valence edge in ZrO₂"}, "standard_errors": {}, "definitions": {"valence_offset_eV": "The film's valence edge less the substrate's.", "conduction_offset_eV": "The film's conduction edge less the substrate's.", "work_of_separation_J_per_m2": "The energy to part the interface into two relaxed slabs, with the film still strained.", "shortest_distance_across_A": "The shortest distance between an atom of the substrate and one of the film.", "interface_dipole_eV": "How far joining raises the film's levels against the substrate's, from where a common vacuum level puts them."}, "search": ["the learned potential PET-MAD, with D3's dispersion, relaxed 32 placings, and has a work of separation of 3.54 J/m² for this one", "ZrO₂ ends, before relaxing and in one cell of its face, in O, O at 0.5 Å, Zr at 1.1 Å, Zr at 1.4 Å", "HfO₂ ends, before relaxing and in one cell of its face, in O₂, Hf₂ at 0.9 Å, O₂ at 1.8 Å, O₂ at 2.3 Å"], "other_endings": [], "bonding": "shortest distance across 2.03 Å (Hf–O, the film's atom first); contacts within 1.17 times their covalent radii and 0.7 Å of both atoms' shortest: Hf–O 7.8 per nm² at 2.03 Å, O–Zr 11.6 per nm² at 2.05–2.39 Å", "structure": {"cell_A": [[5.064, 0.0, 0.0], [0.0, 5.085, 0.0], [0.0, 0.0, 51.2]], "symbols": "O O Zr Zr O O O O Zr Zr O O O O Zr Zr O O O O Zr Zr O O O O Zr Zr O O O O Zr Zr O O O O Zr Zr O O O O Hf Hf O O O O Hf Hf O O O O Hf Hf O O O O Hf Hf O O O O Hf Hf O O O O Hf Hf O O O O Hf Hf O O O O Hf Hf O O", "substrate_atoms": 42, "positions_from_the_learned_potential_A": [[0.03, 3.84, 6.58], [2.51, 1.14, 6.76], [1.22, 2.55, 7.53], [3.83, 5.04, 7.69], [2.74, 3.48, 8.39], [0.1, 1.27, 8.64], [0.11, 3.8, 9.18], [2.77, 0.86, 9.51], [3.85, 2.54, 10.13], [1.19, 5.06, 10.42], [2.21, 3.31, 11.01], [4.89, 1.26, 11.43], [4.88, 3.8, 11.75], [2.17, 0.71, 12.22], [1.18, 2.55, 12.76], [3.88, 0.01, 13.08], [2.89, 3.25, 13.62], [0.19, 1.27, 14.15], [0.19, 3.81, 14.33], [2.89, 0.71, 14.86], [3.88, 2.55, 15.39], [1.18, 0.01, 15.72], [2.17, 3.25, 16.26], [4.87, 1.27, 16.78], [4.87, 3.81, 16.97], [2.17, 0.71, 17.49], [1.18, 2.55, 18.03], [3.88, 0.01, 18.36], [2.89, 3.25, 18.89], [0.19, 1.27, 19.41], [0.19, 3.81, 19.61], [2.89, 0.71, 20.13], [3.88, 2.55, 20.66], [1.19, 0.0, 20.99], [2.18, 3.24, 21.55], [4.9, 1.29, 22.02], [4.86, 3.83, 22.26], [2.18, 0.64, 22.76], [1.17, 2.55, 23.32], [3.91, 0.03, 23.59], [2.94, 2.86, 24.24], [0.22, 1.24, 24.58], [0.19, 1.28, 44.62], [2.73, 2.26, 44.61], [1.1, 2.72, 43.6], [3.63, 0.82, 43.6], [2.31, 4.4, 42.77], [4.84, 4.22, 42.77], [2.23, 1.76, 42.17], [4.76, 1.78, 42.17], [3.53, 3.26, 41.31], [1.0, 0.28, 41.31], [4.19, 4.95, 40.35], [1.65, 3.67, 40.36], [1.63, 1.12, 39.54], [4.16, 2.42, 39.55], [0.98, 2.86, 38.59], [3.51, 0.67, 38.59], [4.81, 4.36, 37.66], [2.28, 4.26, 37.66], [4.79, 1.71, 37.2], [2.26, 1.82, 37.2], [3.56, 3.22, 36.27], [1.03, 0.32, 36.27], [2.92, 4.96, 35.32], [0.39, 3.66, 35.32], [0.38, 1.12, 34.51], [2.92, 2.42, 34.5], [1.03, 2.86, 33.56], [3.56, 0.67, 33.56], [2.26, 4.36, 32.63], [4.79, 4.26, 32.63], [2.28, 1.71, 32.17], [4.81, 1.82, 32.17], [3.51, 3.22, 31.23], [0.98, 0.32, 31.23], [4.18, 4.94, 30.26], [1.63, 3.66, 30.3], [1.64, 1.12, 29.47], [4.16, 2.4, 29.49], [0.97, 2.86, 28.54], [3.51, 0.66, 28.5], [4.81, 4.33, 27.53], [2.27, 4.24, 27.61], [4.79, 1.72, 27.15], [2.24, 1.84, 27.11], [3.56, 3.19, 26.15], [1.03, 0.31, 26.21], [2.94, 0.01, 25.41], [0.28, 3.81, 24.99]], "relaxed_positions_A": [[0.03, 3.84, 6.58], [2.51, 1.14, 6.76], [1.22, 2.55, 7.53], [3.83, 5.04, 7.69], [2.74, 3.48, 8.39], [0.1, 1.27, 8.64], [0.11, 3.8, 9.18], [2.77, 0.86, 9.51], [3.85, 2.54, 10.13], [1.19, 5.06, 10.42], [2.21, 3.31, 11.01], [4.89, 1.26, 11.43], [4.88, 3.8, 11.75], [2.17, 0.71, 12.22], [1.18, 2.55, 12.76], [3.88, 0.01, 13.08], [2.89, 3.25, 13.62], [0.19, 1.27, 14.15], [0.19, 3.81, 14.33], [2.89, 0.71, 14.86], [3.88, 2.55, 15.39], [1.18, 0.01, 15.72], [2.17, 3.25, 16.26], [4.87, 1.27, 16.78], [4.87, 3.81, 16.97], [2.17, 0.71, 17.49], [1.18, 2.55, 18.03], [3.88, 0.01, 18.36], [2.89, 3.25, 18.89], [0.19, 1.27, 19.41], [0.19, 3.81, 19.61], [2.89, 0.71, 20.13], [3.88, 2.55, 20.67], [1.19, 0.01, 20.99], [2.18, 3.24, 21.55], [4.9, 1.3, 22.02], [4.85, 3.84, 22.27], [2.17, 0.64, 22.77], [1.17, 2.55, 23.33], [3.91, 0.04, 23.6], [2.94, 2.85, 24.25], [0.23, 1.24, 24.59], [0.2, 1.27, 44.61], [2.73, 2.26, 44.61], [1.1, 2.71, 43.59], [3.64, 0.81, 43.59], [2.31, 4.4, 42.76], [4.84, 4.21, 42.76], [2.24, 1.76, 42.16], [4.77, 1.77, 42.16], [3.53, 3.25, 41.3], [1.0, 0.27, 41.3], [4.19, 4.94, 40.35], [1.66, 3.67, 40.35], [1.64, 1.11, 39.54], [4.17, 2.41, 39.54], [0.98, 2.86, 38.59], [3.52, 0.67, 38.59], [4.82, 4.36, 37.65], [2.29, 4.25, 37.65], [4.8, 1.71, 37.19], [2.27, 1.82, 37.19], [3.57, 3.21, 36.26], [1.04, 0.32, 36.26], [2.92, 4.95, 35.32], [0.39, 3.66, 35.32], [0.39, 1.12, 34.5], [2.93, 2.41, 34.5], [1.04, 2.86, 33.55], [3.57, 0.67, 33.55], [2.27, 4.36, 32.62], [4.8, 4.26, 32.62], [2.29, 1.71, 32.16], [4.82, 1.82, 32.16], [3.52, 3.21, 31.23], [0.99, 0.31, 31.23], [4.18, 4.94, 30.25], [1.63, 3.65, 30.3], [1.64, 1.11, 29.46], [4.15, 2.4, 29.47], [0.98, 2.86, 28.54], [3.51, 0.65, 28.5], [4.82, 4.32, 27.52], [2.28, 4.23, 27.61], [4.8, 1.71, 27.15], [2.24, 1.84, 27.11], [3.57, 3.18, 26.15], [1.03, 0.3, 26.2], [2.94, 0.0, 25.41], [0.28, 3.81, 24.99]], "largest_force_eV_per_A": 0.021}, "run_times": ["structure search with the learned potential PET-MAD and D3 (90 atoms): 146 s on 16 vCPUs (AMD EPYC).", "r²SCAN+rVV10 potentials and edges of a bulk crystal in our DFT code, 2 runs (12 to 24 atoms): 8 to 12 s each on 16 vCPUs (Intel Xeon).", "HSE06 band edges of a bulk crystal in our DFT code (12 atoms): 8 s on 16 vCPUs (AMD EPYC).", "HSE06 band edges of a bulk crystal in our DFT code (24 atoms): 25 s on 60 vCPUs (AMD EPYC).", "r²SCAN+rVV10 relaxation of a slab in our DFT code, 3 runs (42 to 90 atoms): 34 to 192 s each on 16 vCPUs (AMD EPYC, Intel Xeon).", "r²SCAN+rVV10 single point of a slab in our DFT code, 3 runs (42 to 90 atoms): 11 to 66 s each on 16 vCPUs (AMD EPYC)."]}